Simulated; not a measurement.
{"title": "Ordered monolayers of R–NH₂ (R = dodecyl) on bare rutile SnO₂(110)", "method": "Plane-wave PAW DFT in VASP 6.6.1, at 0 K with no vibrations. rev-vdW-DF2 relaxed the structures, and r²SCAN+rVV10, optB88-vdW and BEEF-vdW are single points on those. The three vdW-DFs use VASP's recommended PAW datasets at 500 eV, and r²SCAN+rVV10 harder ones at 600 eV. The single points have real-space projectors, a dipole correction and on a metal a finer mesh of k-points than the relaxations. Smearing is Gaussian, of 0.15 eV on a metal and otherwise 0.03, and energies are extrapolated to none. At each density, rigid molecules with extended chains were packed from random starts, the learned potential PET-MAD-S with D3 relaxed and varied the best of those, and DFT relaxed the lowest few. The free molecule is the lowest of up to four conformers, with its chain extended. A second search on the potential began from the lowest arrangements of the heads and their protons that it had found with ethyl tails.", "known_errors": "This kind of calculation missed our marks against measured monolayers, each of which was compared at its measured density, or else at the one with the lowest energy per molecule. For 33 layers the change of work function was off by 0.5 to 0.6 eV (69 to 87%, by the functional), mostly too negative, which is about as poor as guessing one value. Only 8 of those were measured from a clean face, and there rev-vdW-DF2 was off by 0.4 eV (56%). The tilts of 22 were off by 23° (109%), mostly too large. The thicknesses of 13 were off by 18%, and the densities of 18 by 19%, both mostly too small. The energies are unchecked. A second, harder search of 55 random layers found a packing over 0.1 eV lower for 3 of them, by up to 0.3 eV (16%). It moved their changes of work function, which depend strongly on the packing, by about 0.14 eV (12%) on average, and by up to 1.6 eV. Finer k-points moved 16 layers' energies by at most 0.02 eV (0.3% on average). The layer is a perfect crystal with at most three molecules in its cell, on a flat face. So small a cell can space the heads unevenly, which overstates a layer's crowding. A real layer has disordered chains, domains and pinholes, and may rebuild the face, as thiolates do on Cu, Ag and Au by binding adatoms. The search started from the stated form of the head, with acidic protons free to move, so another form may be lower. No barrier to forming the layer, or to its falling apart, was calculated. The energies leave out the entropy that a gas loses on binding, and any solvent, so they don't by themselves say which density forms. ", "face": {"name": "bare rutile SnO₂(110)", "made": "The slab was cut from the bulk crystal, with 4 trilayers, of which the lowest 2 are held. Its back is bare and relaxed. It keeps the lattice constants of r²SCAN+rVV10, and was relaxed again in each layer's own cell.", "caveat": "Binding on this face changes with the number of layers. On the bare slab, split water is bound about 0.1 eV (6%) more weakly than with five or six."}, "molecule": {"formula": "C₁₂H₂₇N", "smiles": "NCCCCCCCCCCCC", "R": "dodecyl"}, "equation": "R–NH₂ → RNH₂*", "notation": "* marks what is on the face, and a negative energy is downhill from the clean face and the gas. A tilt is from the face's normal, and the thickness runs from the clean face's highest atom to each molecule's highest, both other than H, and is averaged over the cell's molecules. The change of work function is that of the vacuum level over the face, against that under the slab. It leaves out band bending.", "layers": [{"molecules_per_nm²": 4.66, "area_per_molecule_Å²": 21.5, "molecules_in_the_cell": 2, "k_points": "3×3", "energy_of_the_equation_per_molecule_eV": {"rev-vdW-DF2": -2.21, "r²SCAN+rVV10": -2.35, "optB88-vdW": -2.69, "BEEF-vdW": -1.71}, "energy_per_area_in_rev-vdW-DF2_eV_per_nm²": -10.3, "change_of_work_function_eV": {"rev-vdW-DF2": -2.37, "r²SCAN+rVV10": -2.43, "optB88-vdW": -2.38, "BEEF-vdW": -2.34}, "tilt_of_each_tail_degrees": [37, 38], "thickness_Å": 13.5, "gauche_bonds_within_the_cell's_tails": 0, "each_molecule's_bonds_to_the_face_Å": ["none", "N–Sn 2.26"], "packings_relaxed_with_the_potential": 239, "DFT's_other_packings_above_it_eV_per_molecule": [0.02, 0.03, 0.06], "notes_on_the_results": {"doubts": ["Not every molecule has a bond to the face, going by distances."]}}, {"molecules_per_nm²": 3.11, "area_per_molecule_Å²": 32.2, "molecules_in_the_cell": 2, "k_points": "2×3", "energy_of_the_equation_per_molecule_eV": {"rev-vdW-DF2": -2.66, "r²SCAN+rVV10": -2.89, "optB88-vdW": -3.15, "BEEF-vdW": -2.04}, "energy_per_area_in_rev-vdW-DF2_eV_per_nm²": -8.3, "change_of_work_function_eV": {"rev-vdW-DF2": -2.45, "r²SCAN+rVV10": -2.51, "optB88-vdW": -2.45, "BEEF-vdW": -2.44}, "tilt_of_each_tail_degrees": [59, 59], "thickness_Å": 8.9, "gauche_bonds_within_the_cell's_tails": 0, "each_molecule's_bonds_to_the_face_Å": ["N–Sn 2.29", "N–Sn 2.33"], "packings_relaxed_with_the_potential": 240, "DFT's_other_packings_above_it_eV_per_molecule": [0.01, 0.05]}, {"molecules_per_nm²": 2.33, "area_per_molecule_Å²": 42.9, "molecules_in_the_cell": 1, "k_points": "3×3", "energy_of_the_equation_per_molecule_eV": {"rev-vdW-DF2": -2.88, "r²SCAN+rVV10": -3.12, "optB88-vdW": -3.35, "BEEF-vdW": -2.3}, "energy_per_area_in_rev-vdW-DF2_eV_per_nm²": -6.7, "change_of_work_function_eV": {"rev-vdW-DF2": -2.22, "r²SCAN+rVV10": -2.28, "optB88-vdW": -2.22, "BEEF-vdW": -2.2}, "tilt_of_each_tail_degrees": [67], "thickness_Å": 6.9, "gauche_bonds_within_the_cell's_tails": 0, "each_molecule's_bonds_to_the_face_Å": ["N–Sn 2.25"], "packings_relaxed_with_the_potential": 239, "DFT's_other_packings_above_it_eV_per_molecule": [0.0, 0.09]}], "between_the_densities": {"molecules_per_nm²_with_the_lowest_energy_per_molecule": {"rev-vdW-DF2": 2.33, "r²SCAN+rVV10": 2.33, "optB88-vdW": 2.33, "BEEF-vdW": 2.33}, "one_density_is_within_0.05_eV_of_the_lowest_in_every_method": true, "energy_of_each_added_molecule_eV": {"from 2.33 to 3.11 per nm²": {"rev-vdW-DF2": -2.0, "r²SCAN+rVV10": -2.2, "optB88-vdW": -2.5, "BEEF-vdW": -1.3}, "from 3.11 to 4.66 per nm²": {"rev-vdW-DF2": -1.3, "r²SCAN+rVV10": -1.3, "optB88-vdW": -1.8, "BEEF-vdW": -1.0}}, "note": "An added molecule's energy is a small difference between two layers, which magnifies their errors several times."}, "structure_of_one_layer": {"molecules_per_nm²": 3.11, "cell_Å": [[-9.087, 1.833, 0.0], [1.224, -7.332, 0.0], [0.0, 0.0, 48.0]], "atoms_Å": ["O -4.55 0.92 1.00 held", "Sn -2.62 -1.83 2.57 held", "Sn -2.01 -5.50 2.16 held", "O -2.03 0.10 2.29 held", "O -3.22 -3.77 2.29 held", "O -4.55 0.92 3.62 held", "O -2.62 -1.83 4.56 held", "Sn -4.55 0.92 5.63 held", "Sn -3.93 -2.75 5.90 held", "O -2.76 -4.42 5.74 held", "O -1.26 -6.58 5.75 held", "O -2.62 -1.83 7.17 held", "O -4.54 0.97 7.77", "Sn -2.64 -1.81 9.28", "Sn -2.02 -5.48 9.14", "O -2.07 0.17 9.14", "O -3.20 -3.80 9.25", "O -4.54 0.87 10.46", "O -0.09 0.14 11.31", "Sn -4.59 0.95 12.54", "Sn -3.96 -2.72 12.74", "O -2.78 -4.41 12.51", "O -1.32 -6.48 12.82", "O -2.58 -1.88 13.98", "O -0.70 -4.58 1.00 held", "Sn -0.00 -0.00 2.57 held", "Sn 0.61 -3.67 2.16 held", "O -7.27 -3.56 2.29 held", "O -0.60 -1.94 2.29 held", "O -0.70 -4.58 3.62 held", "O -0.00 0.00 4.56 held", "Sn -0.70 -4.58 5.63 held", "Sn -1.31 -0.92 5.90 held", "O -0.14 -2.59 5.74 held", "O -7.72 -2.91 5.75 held", "O -0.00 -0.00 7.17 held", "O -0.75 -4.57 7.77", "Sn -0.02 0.02 9.27", "Sn 0.58 -3.66 9.02", "O -7.32 -3.50 9.12", "O -0.57 -1.97 9.22", "O -0.66 -4.59 10.46", "O -5.34 -3.55 11.33", "Sn -0.73 -4.52 12.54", "Sn -1.34 -0.86 12.73", "O -0.11 -2.54 12.48", "O -7.75 -2.80 12.80", "O 0.02 -0.03 13.99", "O -7.17 -0.92 1.00 held", "Sn -5.24 -3.67 2.57 held", "Sn -5.86 -0.00 2.16 held", "O -4.65 -1.73 2.29 held", "O -5.84 -5.60 2.29 held", "O -7.17 -0.92 3.62 held", "O -5.24 -3.67 4.56 held", "Sn -7.17 -0.92 5.63 held", "Sn -6.56 -4.58 5.90 held", "O -6.61 1.08 5.74 held", "O -5.10 -1.08 5.75 held", "O -5.24 -3.67 7.17 held", "O -7.19 -0.88 7.74", "Sn -5.26 -3.64 9.28", "Sn -5.85 0.03 9.02", "O -4.69 -1.66 9.12", "O -5.81 -5.64 9.23", "O -7.13 -0.97 10.32", "O -2.70 -1.71 11.33", "Sn -7.18 -0.90 12.29", "Sn -6.59 -4.56 12.74", "O -6.66 1.05 12.47", "O -5.19 -1.03 12.78", "O -5.19 -3.76 14.00", "N -3.75 -6.03 14.77", "C -4.48 -7.04 15.59", "C -3.51 -8.02 16.24", "C -4.18 -9.25 16.85", "C -3.16 -10.17 17.52", "C -3.77 -11.42 18.16", "C -2.73 -12.31 18.84", "C -3.31 -13.56 19.50", "C -2.27 -14.43 20.20", "C -2.86 -15.69 20.84", "C -1.82 -16.56 21.55", "C -2.42 -17.84 22.15", "C -1.39 -18.72 22.86", "H -2.85 -5.83 15.22", "H -4.29 -5.13 14.67", "H -5.08 -6.51 16.35", "H -5.19 -7.57 14.94", "H -2.77 -8.35 15.49", "H -2.94 -7.49 17.03", "H -4.95 -8.94 17.58", "H -4.69 -9.81 16.04", "H -2.41 -10.47 16.76", "H -2.61 -9.60 18.29", "H -4.32 -11.99 17.39", "H -4.53 -11.11 18.91", "H -2.18 -11.72 19.59", "H -1.97 -12.62 18.09", "H -4.08 -13.25 20.24", "H -3.85 -14.16 18.75", "H -1.75 -13.83 20.97", "H -1.49 -14.73 19.47", "H -3.64 -15.39 21.57", "H -3.37 -16.29 20.07", "H -1.33 -15.97 22.35", "H -1.02 -16.83 20.84", "H -3.22 -17.57 22.85", "H -2.90 -18.42 21.34", "H -0.93 -18.19 23.71", "H -1.85 -19.64 23.25", "H -0.58 -19.01 22.17", "N -0.75 -3.99 14.81", "C 0.16 -4.69 15.75", "C -0.44 -5.97 16.28", "C 0.58 -6.80 17.06", "C -0.00 -8.11 17.59", "C 1.03 -8.96 18.32", "C 0.45 -10.24 18.93", "C 1.48 -11.09 19.65", "C 0.91 -12.36 20.28", "C 1.97 -13.19 21.00", "C 1.44 -14.48 21.64", "C 2.53 -15.30 22.31", "C 2.01 -16.59 22.95", "H -0.50 -3.00 14.71", "H -1.72 -3.94 15.16", "H 1.09 -4.91 15.21", "H 0.41 -4.01 16.59", "H -1.31 -5.74 16.92", "H -0.79 -6.58 15.43", "H 1.42 -7.02 16.38", "H 0.98 -6.20 17.91", "H -0.84 -7.89 18.27", "H -0.43 -8.68 16.74", "H 1.51 -8.36 19.12", "H 1.85 -9.23 17.61", "H -0.05 -10.83 18.14", "H -0.36 -9.96 19.64", "H 2.29 -11.37 18.94", "H 1.97 -10.48 20.44", "H 0.43 -12.98 19.49", "H 0.11 -12.09 20.98", "H 2.78 -13.45 20.29", "H 2.44 -12.56 21.78", "H 0.94 -15.09 20.86", "H 0.65 -14.23 22.38", "H 3.31 -15.56 21.56", "H 3.04 -14.69 23.07", "H 1.50 -17.22 22.21", "H 2.83 -17.18 23.40", "H 1.28 -16.37 23.75"]}, "run_times": ["rev-vdW-DF2 relaxation of a molecule in VASP, with the learned potential PET-MAD-S choosing the steps, 2 runs (40 atoms): 335 to 375 s each on 32 vCPUs (AMD EPYC).", "single points of a molecule in VASP, in rev-vdW-DF2, optB88-vdW, BEEF-vdW (40 atoms): 439 s on 32 vCPUs (AMD EPYC).", "single points of a molecule in VASP, in r²SCAN+rVV10 (40 atoms): 391 s on 32 vCPUs (AMD EPYC).", "search over packings with the learned potential PET-MAD-S and D3, 12 runs (68 to 152 atoms): 251 to 1,085 s each on 32 vCPUs (AMD EPYC, Intel Xeon).", "rev-vdW-DF2 relaxation in VASP, with the learned potential PET-MAD-S choosing the steps, 13 runs (72 to 152 atoms): 657 to 3,808 s each on 32 vCPUs (AMD EPYC, Intel Xeon).", "rev-vdW-DF2 relaxation in VASP, with the learned potential PET-MAD-S choosing the steps, 4 runs (48 atoms): 562 to 898 s each on 16 vCPUs (AMD EPYC, Intel Xeon).", "single points in VASP, in rev-vdW-DF2, optB88-vdW, BEEF-vdW, 4 runs (72 to 152 atoms): 842 to 1,672 s each on 32 vCPUs (AMD EPYC, Intel Xeon).", "single points in VASP, in r²SCAN+rVV10, 6 runs (48 to 152 atoms): 900 to 2,711 s each on 32 vCPUs (AMD EPYC, Intel Xeon).", "single points in VASP, in rev-vdW-DF2, with spin, 3 runs (88 to 152 atoms): 750 to 1,215 s each on 32 vCPUs (AMD EPYC).", "single points in VASP, in rev-vdW-DF2, optB88-vdW, BEEF-vdW, 2 runs (48 atoms): 1,268 to 2,372 s each on 16 vCPUs (AMD EPYC, Intel Xeon).", "search over packings with the learned potential PET-MAD-S and D3, 6 runs (58 to 88 atoms): 226 to 817 s each on 16 vCPUs (AMD EPYC, Intel Xeon)."]}